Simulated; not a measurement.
{"material": "C2/m NbSb₂(20-1) on P-1 HfZrO₄(001) [baddeleyite (001)]", "family": "metals on semiconductors and insulators", "design": {"substrate": "HfZrO4", "film": "NbSb2", "fit": 1}, "method": "One abrupt interface between two stoichiometric slabs in vacuum, at 0 K, with the film strained to the substrate. Indices are on the axes of each space group's standard setting. Each crystal was relaxed beforehand in r²SCAN+rVV10 in VASP. The learned potential PET-MAD ranked its faces and endings, and with D3 chose the arrangement, and but for magnetic metals and some other magnets set the film's thinning and inner displacements and each slab's far face, which DFT holds as they are. r²SCAN+rVV10 in our DFT code (PAW, 480 eV, dipole correction) relaxed up to 6 Å on each side of the interface, and the same atoms of each slab alone, for up to three pairs of endings. The values are those of the pair with the highest work of separation less the cost of its two cuts, which is the potential's less what the bare slabs gain in DFT. Band edges are those of the unstrained bulk crystals in HSE06, plus any spin–orbit shift from r²SCAN in VASP, lined up by the atoms' potentials in each slab's middle, and followed to the interface along any field there.", "check_against_measurements": {"summary": "The barriers were compared with published measurements on 249 pairs, whatever face was measured and with a pair's two barriers related by its measured gap, and were 0.45 eV off for electrons and 0.53 for holes (root mean square), with the largest misses on wide gaps. Their differences between two substrates under one metal beat predicting none, though for electrons only narrowly without the gaps of over 5 eV, but those between two metals on one substrate didn't: they were 0.44 eV off against 0.38, though 70% of those measured at 0.2 eV or more had the right sign. The works were compared with those of 62 pairs, mostly from liquid drops on ceramics or glass and then raised by 28% (the median by which the solid metals' calculated surface energies exceed their liquids' measured surface tensions), and were 0.76 J/m² too high on average, most of all on nitrides, SiC and diamond, and their differences were worse than predicting none (1.04 against 0.54 J/m²). The dipole is unchecked. Where two metals' barriers were calculated to differ by 0.65 eV or more, the measured difference was typically a third of that, so a ranking of metals is the calculation's, and may not hold in real contacts. The 25 electron barriers that were calculated at 0.6 eV or less, with 1.5 eV or more for holes, were 0.5 eV too low on average. About a fifth of the library was added after this comparison: most of its magnets, ordered alloys and semimetals, every crystal of over 24 atoms, and those with Pr, Nd or a noble gas. Eleven electron barriers with those metals, seven of them Cr's, were then 0.77 eV off, or 0.43 without Cr on BN, which was 2.2 eV too low. Three more were stopped unfinished.", "properties": {"electron barrier": {"bar": "missed, with an error in a change of substrate of 0.63 eV, against a bar of 0.40 and 1.31 for predicting no change", "least_change_taken_as_resolved": "0.65 eV"}, "hole barrier": {"bar": "missed, with an error in a change of substrate of 0.80 eV, against a bar of 0.40 and 1.71 for predicting no change", "least_change_taken_as_resolved": "0.8 eV"}}, "failed": {"a barrier's change between two metals on one substrate": "an error of 0.44 eV, against a bar of 0.40 and 0.38 for predicting no change", "work of separation": "an error in a change of 1.04 J/m², against a bar of 0.45 and 0.54 for predicting no change"}}, "known_limit": "Against measurements of liquid metals on crystals with a gap, this method's works of separation did worse than predicting no change. They are those of ideal, clean faces, and can be many times the measured ones, above all on diamond, SiC and nitrides.", "warnings": ["HfZrO₄ is a small ordered cell, which stands for a crystal whose mixed atoms are usually disordered. Its gap and band edges may differ from a random one's by a few tenths of an eV.", "Nothing tests how far the two crystals would react in time, or whether this interface could be grown. Other faces, endings or oxygen contents can give very different values."], "caution": "Some of these results are doubtful; see the notes after them.", "substrate": {"formula": "HfZrO4", "space_group": "P-1", "lattice_lengths_A": [5.118, 5.194, 5.295], "face": "(001)", "cells_in_the_ending": 1, "outer_planes_before_relaxing": "O, HfO at 0.8 Å, ZrO at 1.5 Å, O₂ at 2.5 Å (the cut goes through a plane of O₂, and leaves it partly filled, with O)", "on_the_relaxed_bare_face": "each element's outermost atom lies at a depth of 0.0 Å for O, 0.9 Å for Hf and 1.1 Å for Zr", "hse06_gap_eV": 5.37, "r2scan_rvv10_gap_without_spin_orbit_coupling_eV": 4.29, "spin_orbit_coupling_included": true, "bare_ionisation_energy_eV": 8.36, "bare_electron_affinity_eV": 2.99}, "film": {"formula": "NbSb2", "space_group": "C2/m", "lattice_lengths_A": [10.262, 3.658, 8.371], "face": "(20-1)", "cells_in_the_ending": 1, "outer_planes_before_relaxing": "Sb, Sb at 0.3 Å, Nb at 1.0 Å, Nb at 2.1 Å", "on_the_relaxed_bare_face": "each element's outermost atom lies at a depth of 0.0 Å for Sb and 1.0 Å for Nb", "note": "The lattice lengths are the unstrained crystal's, and the bare levels the strained film's.", "bare_work_function_eV": 4.83}, "fit": "4 cells of NbSb₂(20-1) on 4 of HfZrO₄(001), with [010] along [110], in 106.3 Å² and 264 atoms; the film is strained by +0.5% and −1.0% in the plane and +0.4% along its normal", "values": {"electron_barrier_eV": 1.6, "hole_barrier_eV": 3.77, "work_of_separation_J_per_m2": 0.97, "shortest_distance_across_A": 2.07, "interface_dipole_eV": 0.24}, "standard_errors": {}, "definitions": {"electron_barrier_eV": "The substrate's conduction edge less the Fermi level.", "hole_barrier_eV": "The Fermi level less the substrate's valence edge.", "work_of_separation_J_per_m2": "The energy to part the interface into two relaxed slabs, with the film still strained.", "shortest_distance_across_A": "The shortest distance between an atom of the substrate and one of the film.", "interface_dipole_eV": "How far joining raises the film's levels against the substrate's, from where a common vacuum level puts them."}, "search": ["the learned potential PET-MAD, with D3's dispersion, relaxed 32 placings of 2 pairs of endings, and has a work of separation of 1.11 J/m² for this one", "HfZrO₄ ends, before relaxing and in one cell of its face, in O, HfO at 0.8 Å, ZrO at 1.5 Å, O₂ at 2.5 Å (the cut goes through a plane of O₂, and leaves it partly filled, with O)", "NbSb₂ ends, before relaxing and in one cell of its face, in Sb, Sb at 0.3 Å, Nb at 1.0 Å, Nb at 2.1 Å", "HfZrO₄'s indices are on its ordered cell's axes, and its (001) is the (001) face of its parent baddeleyite"], "other_endings": ["in the same DFT with HfZrO₄ ending in O, ZrO at 0.8 Å, HfO at 1.6 Å, O₂ at 2.5 Å (the cut goes through a plane of O₂, and leaves it partly filled, with O), which ranks 0.11 J/m² behind: electron barrier 1.74 eV, hole barrier 3.63 eV, dipole +0.17 eV and work of separation 0.81 J/m², with a bare ionisation energy of 8.30 eV for HfZrO₄ and Sb–O nearest across (its joined cell's furthest atom, of O, moved 0.91 Å)"], "bonding": "shortest distance across 2.07 Å (Sb–O, the film's atom first); contacts within 1.17 times their covalent radii and 0.7 Å of both atoms' shortest: Sb–O 1.9 per nm² at 2.07–2.08 Å, Nb–O 3.8 per nm² at 2.20–2.40 Å, Sb–Hf 5.6 per nm² at 3.02–3.31 Å, Sb–Zr 4.7 per nm² at 3.23–3.61 Å", "structure": {"cell_A": [[5.131, 5.194, 0.0], [-10.212, 10.387, 0.0], [0.0, 0.0, 50.4]], "symbols": "O O Hf Zr O O O O Zr Hf O O O O Hf Zr O O O O Zr Hf O O O O Hf Zr O O O O Zr Hf O O O O Hf Zr O O O O Zr Hf O O O O Hf Zr O O O O Zr Hf O O O O Hf Zr O O O O Zr Hf O O O O Hf Zr O O O O Zr Hf O O O O Hf Zr O O O O Zr Hf O O O O Hf Zr O O O O Zr Hf O O O O Hf Zr O O O O Zr Hf O O O O Hf Zr O O O O Zr Hf O O O O Hf Zr O O O O Zr Hf O O O O Hf Zr O O O O Zr Hf O O O O Hf Zr O O O O Zr Hf O O O O Hf Zr O O O O Zr Hf O O O O Hf Zr O O O O Zr Hf O O Sb Sb Nb Nb Sb Sb Sb Sb Nb Nb Sb Sb Sb Sb Nb Nb Sb Sb Sb Sb Nb Nb Sb Sb Sb Sb Nb Nb Sb Sb Sb Sb Nb Nb Sb Sb Sb Sb Nb Nb Sb Sb Sb Sb Nb Nb Sb Sb Sb Sb Nb Nb Sb Sb Sb Sb Nb Nb Sb Sb Sb Sb Nb Nb Sb Sb Sb Sb Nb Nb Sb Sb", "substrate_atoms": 192, "positions_from_the_learned_potential_A": [[-1.87, 9.33, 7.65], [-4.64, 6.81, 7.97], [-3.1, 8.06, 8.57], [-0.73, 5.41, 8.78], [-4.34, 9.37, 9.31], [-2.3, 6.53, 9.71], [-1.95, 9.04, 10.23], [0.0, 6.17, 10.75], [-3.43, 10.2, 11.14], [-1.17, 7.61, 11.52], [-4.63, 8.74, 11.89], [-2.75, 6.52, 12.47], [-2.29, 9.17, 12.79], [-0.44, 6.96, 13.46], [-3.83, 8.03, 13.74], [-1.62, 5.44, 14.17], [-5.0, 9.55, 14.44], [-3.2, 6.57, 15.15], [-2.69, 9.06, 15.37], [-0.89, 6.09, 16.08], [-4.27, 10.19, 16.36], [-2.06, 7.6, 16.79], [-0.33, 8.67, 17.06], [-3.62, 6.49, 17.77], [-3.13, 9.14, 17.98], [-1.3, 6.95, 18.69], [-4.69, 8.02, 18.96], [-2.48, 5.43, 19.39], [-0.74, 9.54, 19.67], [-4.06, 6.56, 20.38], [-3.55, 9.05, 20.59], [-1.75, 6.08, 21.31], [-0.01, 10.18, 21.58], [-2.92, 7.59, 22.01], [-1.19, 8.66, 22.29], [-4.46, 6.47, 23.0], [-4.0, 9.11, 23.29], [-2.09, 6.84, 23.86], [-0.44, 8.03, 24.18], [-3.26, 5.39, 24.62], [-1.64, 9.51, 24.92], [-4.77, 6.54, 25.56], [-4.45, 9.03, 26.04], [-2.27, 6.19, 26.41], [-0.94, 10.17, 26.82], [-3.59, 7.48, 27.13], [-1.95, 8.62, 27.49], [0.74, 7.18, 28.1], [-6.98, 9.33, 7.65], [-4.62, 12.0, 7.97], [-3.09, 13.25, 8.57], [-0.71, 10.61, 8.78], [-4.32, 14.56, 9.31], [-2.29, 11.72, 9.71], [-7.07, 9.04, 10.23], [-5.11, 6.17, 10.75], [-8.55, 10.2, 11.14], [-6.29, 7.61, 11.52], [-4.62, 13.93, 11.89], [-2.74, 11.72, 12.47], [-7.41, 9.17, 12.79], [-5.56, 6.96, 13.46], [-3.82, 13.23, 13.74], [-1.61, 10.64, 14.17], [-4.98, 14.74, 14.44], [-3.19, 11.77, 15.15], [-7.81, 9.06, 15.37], [-0.88, 11.28, 16.08], [-9.39, 10.19, 16.36], [-7.18, 7.6, 16.79], [-5.45, 8.67, 17.06], [-3.61, 11.68, 17.77], [-8.24, 9.14, 17.98], [-6.42, 6.95, 18.69], [-4.68, 13.22, 18.96], [-2.47, 10.63, 19.39], [-5.86, 9.54, 19.67], [-4.05, 11.75, 20.38], [-8.67, 9.05, 20.59], [-1.74, 11.27, 21.31], [-5.13, 10.18, 21.58], [-2.91, 12.79, 22.01], [-6.31, 8.66, 22.29], [-4.47, 11.67, 23.0], [-3.97, 14.3, 23.27], [-2.12, 12.08, 23.87], [-5.56, 7.98, 24.2], [-3.37, 10.65, 24.62], [-6.78, 9.39, 25.07], [-4.89, 11.74, 25.59], [-4.41, 14.26, 25.98], [-2.46, 11.48, 26.44], [-6.16, 10.0, 27.02], [-3.84, 12.68, 27.25], [-7.46, 8.73, 28.01], [-4.52, 5.76, 27.98], [3.24, 4.13, 7.65], [0.47, 1.61, 7.97], [2.01, 2.87, 8.57], [-5.83, 10.61, 8.78], [0.77, 4.18, 9.31], [-7.41, 11.72, 9.71], [3.16, 3.84, 10.23], [-5.1, 11.36, 10.75], [1.68, 5.0, 11.14], [-6.28, 12.8, 11.52], [0.48, 3.55, 11.89], [-7.86, 11.72, 12.47], [2.82, 3.97, 12.79], [-5.54, 12.16, 13.46], [1.28, 2.84, 13.74], [-6.72, 10.64, 14.17], [0.11, 4.36, 14.44], [-8.3, 11.77, 15.15], [2.42, 3.87, 15.37], [-6.0, 11.28, 16.08], [0.84, 5.0, 16.36], [-7.16, 12.8, 16.79], [-5.44, 13.87, 17.06], [-8.73, 11.68, 17.77], [1.98, 3.94, 17.98], [-6.41, 12.15, 18.69], [0.41, 2.83, 18.96], [-7.59, 10.63, 19.39], [-5.85, 14.73, 19.67], [1.04, 1.37, 20.38], [1.56, 3.86, 20.59], [-6.86, 11.27, 21.31], [-5.12, 15.38, 21.58], [2.19, 2.4, 22.01], [-6.3, 13.86, 22.29], [0.65, 1.28, 22.99], [1.08, 3.92, 23.3], [-7.23, 12.1, 23.93], [-5.55, 13.22, 24.22], [-8.42, 10.61, 24.62], [3.55, 4.4, 24.87], [0.32, 1.44, 25.55], [0.69, 4.07, 26.07], [-7.67, 11.26, 26.56], [4.22, 5.04, 26.8], [1.44, 2.46, 27.15], [3.15, 3.48, 27.34], [-5.07, 11.33, 28.18], [-1.88, 4.13, 7.65], [0.48, 6.81, 7.97], [2.02, 8.06, 8.57], [4.39, 5.41, 8.78], [0.78, 9.37, 9.31], [2.82, 6.53, 9.71], [-1.96, 3.84, 10.23], [-0.01, 0.97, 10.75], [-3.44, 5.0, 11.14], [-1.19, 2.41, 11.52], [0.49, 8.74, 11.89], [2.37, 6.52, 12.47], [-2.3, 3.97, 12.79], [-0.45, 1.77, 13.46], [1.29, 8.03, 13.74], [3.5, 5.44, 14.17], [0.12, 9.55, 14.44], [1.92, 6.57, 15.15], [-2.7, 3.87, 15.37], [4.23, 6.09, 16.08], [-4.28, 5.0, 16.36], [-2.07, 2.41, 16.79], [-0.34, 3.48, 17.06], [1.5, 6.49, 17.77], [-3.14, 3.94, 17.98], [-1.31, 1.76, 18.69], [0.43, 8.02, 18.96], [2.64, 5.43, 19.39], [-0.75, 4.34, 19.67], [1.06, 6.56, 20.38], [-3.56, 3.86, 20.59], [3.37, 6.08, 21.31], [-0.02, 4.99, 21.58], [2.2, 7.59, 22.01], [-1.21, 3.47, 22.29], [0.66, 6.48, 22.96], [1.15, 9.12, 23.25], [3.02, 6.85, 23.81], [-0.5, 2.81, 24.21], [1.78, 5.46, 24.58], [-1.88, 3.87, 25.29], [0.22, 6.55, 25.45], [0.72, 9.1, 25.92], [2.69, 6.35, 26.41], [-0.42, 5.6, 27.16], [-2.94, 3.0, 27.02], [-1.68, 4.22, 28.1], [-0.26, 1.52, 28.02], [-2.35, 10.91, 42.75], [0.54, 7.98, 42.51], [-2.22, 8.18, 41.69], [2.14, 6.35, 40.58], [-0.62, 6.53, 40.03], [-1.52, 10.08, 39.65], [-4.14, 10.12, 37.67], [-1.21, 7.17, 37.35], [-1.4, 9.95, 36.71], [0.37, 5.54, 35.55], [0.19, 8.31, 34.92], [-3.28, 9.26, 34.6], [0.45, 5.42, 32.53], [-0.39, 8.9, 32.28], [-3.14, 9.16, 31.71], [1.05, 7.27, 30.27], [-1.73, 7.45, 29.86], [-2.32, 11.0, 29.64], [-1.09, 1.82, 42.75], [-8.41, 9.28, 42.51], [4.17, 4.29, 41.69], [-6.82, 7.65, 40.58], [-4.44, 13.02, 40.03], [-0.26, 0.99, 39.65], [2.25, 6.22, 37.67], [-5.03, 13.66, 37.35], [-0.14, 0.86, 36.71], [-3.45, 12.03, 35.55], [-8.77, 9.61, 34.92], [3.11, 5.37, 34.6], [-3.32, 11.96, 32.56], [-9.33, 10.19, 32.19], [3.2, 5.16, 31.65], [-7.68, 8.64, 30.35], [-5.32, 14.09, 29.69], [-1.22, 1.87, 29.82], [-4.91, 8.31, 42.75], [-2.02, 5.39, 42.51], [-4.79, 5.59, 41.69], [-0.43, 3.75, 40.58], [-3.18, 3.93, 40.03], [-4.08, 7.48, 39.65], [-6.7, 7.52, 37.67], [-3.78, 4.58, 37.35], [-3.96, 7.35, 36.71], [-2.19, 2.94, 35.55], [-2.38, 5.71, 34.92], [-5.84, 6.66, 34.6], [-2.13, 2.79, 32.57], [-2.92, 6.34, 32.27], [-5.7, 6.57, 31.71], [-1.48, 4.63, 30.37], [-4.25, 4.96, 29.91], [-4.92, 8.46, 29.65], [1.48, 4.41, 42.75], [-5.84, 11.88, 42.51], [1.6, 1.69, 41.69], [-4.25, 10.25, 40.58], [-7.0, 10.42, 40.03], [2.31, 3.58, 39.65], [-0.32, 3.63, 37.67], [-7.6, 11.07, 37.35], [2.43, 3.46, 36.71], [-6.01, 9.43, 35.55], [-6.2, 12.21, 34.92], [0.55, 2.77, 34.6], [-5.9, 9.37, 32.56], [-6.75, 12.79, 32.22], [0.66, 2.64, 31.72], [-5.13, 11.27, 30.38], [-7.92, 11.48, 29.81], [1.28, 4.42, 29.59]], "relaxed_positions_A": [[-1.87, 9.33, 7.65], [-4.64, 6.81, 7.97], [-3.1, 8.06, 8.57], [-0.73, 5.41, 8.78], [-4.34, 9.37, 9.31], [-2.3, 6.53, 9.71], [-1.95, 9.04, 10.23], [0.0, 6.17, 10.75], [-3.43, 10.2, 11.14], [-1.17, 7.61, 11.52], [-4.63, 8.74, 11.89], [-2.75, 6.52, 12.47], [-2.29, 9.17, 12.79], [-0.44, 6.96, 13.46], [-3.83, 8.03, 13.74], [-1.62, 5.44, 14.17], [-5.0, 9.55, 14.44], [-3.2, 6.57, 15.15], [-2.69, 9.06, 15.37], [-0.89, 6.09, 16.08], [-4.27, 10.19, 16.36], [-2.06, 7.6, 16.79], [-0.33, 8.67, 17.06], [-3.62, 6.49, 17.77], [-3.13, 9.14, 17.98], [-1.3, 6.95, 18.69], [-4.69, 8.02, 18.96], [-2.48, 5.43, 19.39], [-0.74, 9.54, 19.67], [-4.06, 6.56, 20.38], [-3.55, 9.05, 20.59], [-1.75, 6.08, 21.31], [-0.01, 10.18, 21.58], [-2.92, 7.59, 22.01], [-1.19, 8.66, 22.29], [-4.46, 6.46, 22.98], [-4.01, 9.11, 23.27], [-2.1, 6.86, 23.85], [-0.45, 8.05, 24.2], [-3.26, 5.39, 24.64], [-1.6, 9.57, 24.86], [-4.77, 6.56, 25.57], [-4.45, 9.05, 26.03], [-2.26, 6.17, 26.39], [-0.93, 10.23, 26.82], [-3.55, 7.5, 27.15], [-1.95, 8.67, 27.33], [0.77, 7.16, 28.09], [-6.98, 9.33, 7.65], [-4.62, 12.0, 7.97], [-3.09, 13.25, 8.57], [-0.71, 10.61, 8.78], [-4.32, 14.56, 9.31], [-2.29, 11.72, 9.71], [-7.07, 9.04, 10.23], [-5.11, 6.17, 10.75], [-8.55, 10.2, 11.14], [-6.29, 7.61, 11.52], [-4.62, 13.93, 11.89], [-2.74, 11.72, 12.47], [-7.41, 9.17, 12.79], [-5.56, 6.96, 13.46], [-3.82, 13.23, 13.74], [-1.61, 10.64, 14.17], [-4.98, 14.74, 14.44], [-3.19, 11.77, 15.15], [-7.81, 9.06, 15.37], [-0.88, 11.28, 16.08], [-9.39, 10.19, 16.36], [-7.18, 7.6, 16.79], [-5.45, 8.67, 17.06], [-3.61, 11.68, 17.77], [-8.24, 9.14, 17.98], [-6.42, 6.95, 18.69], [-4.68, 13.22, 18.96], [-2.47, 10.63, 19.39], [-5.86, 9.54, 19.67], [-4.05, 11.75, 20.38], [-8.67, 9.05, 20.59], [-1.74, 11.27, 21.31], [-5.13, 10.18, 21.58], [-2.91, 12.79, 22.01], [-6.31, 8.66, 22.29], [-4.47, 11.66, 22.99], [-3.97, 14.3, 23.25], [-2.13, 12.09, 23.86], [-5.56, 7.98, 24.21], [-3.37, 10.65, 24.62], [-6.77, 9.39, 25.05], [-4.9, 11.75, 25.59], [-4.41, 14.25, 25.95], [-2.47, 11.52, 26.4], [-6.16, 10.0, 27.02], [-3.84, 12.68, 27.25], [-7.5, 8.73, 27.98], [-4.48, 5.72, 28.01], [3.24, 4.13, 7.65], [0.47, 1.61, 7.97], [2.01, 2.87, 8.57], [-5.83, 10.61, 8.78], [0.77, 4.18, 9.31], [-7.41, 11.72, 9.71], [3.16, 3.84, 10.23], [-5.1, 11.36, 10.75], [1.68, 5.0, 11.14], [-6.28, 12.8, 11.52], [0.48, 3.55, 11.89], [-7.86, 11.72, 12.47], [2.82, 3.97, 12.79], [-5.54, 12.16, 13.46], [1.28, 2.84, 13.74], [-6.72, 10.64, 14.17], [0.11, 4.36, 14.44], [-8.3, 11.77, 15.15], [2.42, 3.87, 15.37], [-6.0, 11.28, 16.08], [0.84, 5.0, 16.36], [-7.16, 12.8, 16.79], [-5.44, 13.87, 17.06], [-8.73, 11.68, 17.77], [1.98, 3.94, 17.98], [-6.41, 12.15, 18.69], [0.41, 2.83, 18.96], [-7.59, 10.63, 19.39], [-5.85, 14.73, 19.67], [1.04, 1.37, 20.38], [1.56, 3.86, 20.59], [-6.86, 11.27, 21.31], [-5.12, 15.38, 21.58], [2.19, 2.4, 22.01], [-6.3, 13.86, 22.29], [0.64, 1.27, 22.97], [1.08, 3.92, 23.28], [-7.24, 12.11, 23.92], [-5.56, 13.22, 24.23], [-8.41, 10.6, 24.61], [3.56, 4.43, 24.82], [0.32, 1.43, 25.53], [0.67, 4.07, 26.04], [-7.68, 11.24, 26.53], [4.23, 5.03, 26.79], [1.45, 2.44, 27.15], [3.14, 3.45, 27.21], [-5.09, 11.32, 28.18], [-1.88, 4.13, 7.65], [0.48, 6.81, 7.97], [2.02, 8.06, 8.57], [4.39, 5.41, 8.78], [0.78, 9.37, 9.31], [2.82, 6.53, 9.71], [-1.96, 3.84, 10.23], [-0.01, 0.97, 10.75], [-3.44, 5.0, 11.14], [-1.19, 2.41, 11.52], [0.49, 8.74, 11.89], [2.37, 6.52, 12.47], [-2.3, 3.97, 12.79], [-0.45, 1.77, 13.46], [1.29, 8.03, 13.74], [3.5, 5.44, 14.17], [0.12, 9.55, 14.44], [1.92, 6.57, 15.15], [-2.7, 3.87, 15.37], [4.23, 6.09, 16.08], [-4.28, 5.0, 16.36], [-2.07, 2.41, 16.79], [-0.34, 3.48, 17.06], [1.5, 6.49, 17.77], [-3.14, 3.94, 17.98], [-1.31, 1.76, 18.69], [0.43, 8.02, 18.96], [2.64, 5.43, 19.39], [-0.75, 4.34, 19.67], [1.06, 6.56, 20.38], [-3.56, 3.86, 20.59], [3.37, 6.08, 21.31], [-0.02, 4.99, 21.58], [2.2, 7.59, 22.01], [-1.21, 3.47, 22.29], [0.66, 6.47, 22.95], [1.15, 9.12, 23.24], [3.01, 6.87, 23.8], [-0.49, 2.8, 24.22], [1.78, 5.46, 24.59], [-1.89, 3.86, 25.27], [0.22, 6.57, 25.45], [0.73, 9.11, 25.92], [2.68, 6.33, 26.39], [-0.42, 5.6, 27.16], [-2.94, 2.99, 27.01], [-1.68, 4.22, 28.09], [-0.32, 1.54, 27.99], [-2.37, 10.92, 42.8], [0.52, 7.99, 42.56], [-2.25, 8.19, 41.74], [2.11, 6.36, 40.63], [-0.64, 6.54, 40.09], [-1.54, 10.09, 39.7], [-4.17, 10.13, 37.72], [-1.24, 7.18, 37.4], [-1.42, 9.96, 36.76], [0.35, 5.55, 35.6], [0.16, 8.32, 34.97], [-3.3, 9.27, 34.65], [0.44, 5.4, 32.59], [-0.45, 8.88, 32.29], [-3.16, 9.17, 31.72], [1.03, 7.25, 30.28], [-1.75, 7.43, 29.79], [-2.31, 10.99, 29.65], [-1.12, 1.83, 42.8], [-8.44, 9.29, 42.56], [4.14, 4.3, 41.74], [-6.84, 7.66, 40.63], [-4.47, 13.03, 40.09], [-0.28, 1.0, 39.7], [2.22, 6.24, 37.72], [-5.06, 13.68, 37.4], [-0.17, 0.87, 36.76], [-3.48, 12.04, 35.6], [-8.79, 9.62, 34.97], [3.09, 5.38, 34.65], [-3.34, 11.96, 32.58], [-9.33, 10.2, 32.24], [3.2, 5.16, 31.67], [-7.7, 8.66, 30.37], [-5.33, 14.1, 29.67], [-1.22, 1.88, 29.83], [-4.94, 8.32, 42.8], [-2.05, 5.4, 42.56], [-4.81, 5.6, 41.74], [-0.45, 3.76, 40.63], [-3.21, 3.94, 40.09], [-4.11, 7.49, 39.7], [-6.73, 7.53, 37.72], [-3.8, 4.59, 37.4], [-3.99, 7.36, 36.76], [-2.22, 2.95, 35.6], [-2.41, 5.73, 34.97], [-5.87, 6.68, 34.65], [-2.14, 2.79, 32.58], [-2.94, 6.36, 32.29], [-5.71, 6.57, 31.72], [-1.45, 4.65, 30.44], [-4.24, 4.95, 29.92], [-4.94, 8.45, 29.66], [1.45, 4.43, 42.8], [-5.87, 11.89, 42.56], [1.57, 1.7, 41.74], [-4.28, 10.26, 40.63], [-7.03, 10.44, 40.09], [2.28, 3.59, 39.7], [-0.34, 3.64, 37.72], [-7.63, 11.08, 37.4], [2.4, 3.47, 36.76], [-6.04, 9.44, 35.6], [-6.23, 12.22, 34.97], [0.52, 2.78, 34.65], [-5.92, 9.37, 32.6], [-6.77, 12.8, 32.25], [0.66, 2.61, 31.75], [-5.15, 11.26, 30.39], [-7.95, 11.5, 29.77], [1.29, 4.39, 29.62]], "largest_force_eV_per_A": 0.007}, "notes_on_the_results": {"warnings": ["HfZrO₄'s bare levels, and so the dipole, are those of its partly filled plane, and may be far from a real surface's. So may the line-up, where the crystals hardly bond.", "NbSb₂ has few states at its Fermi level, which its faces, strain or doping can therefore move, and it's calculated without spin–orbit coupling.", "The joined cell has rearranged, moving an atom of O in HfZrO₄ by 1.2 Å, and another search could end elsewhere."]}, "run_times": ["structure search with the learned potential PET-MAD and D3 (264 atoms): 470 s on 16 vCPUs (AMD EPYC).", "r²SCAN+rVV10 potentials and edges of a bulk crystal in our DFT code (12 atoms): 6 s on 16 vCPUs (AMD EPYC).", "HSE06 band edges of a bulk crystal in our DFT code (12 atoms): 9 s on 16 vCPUs (AMD EPYC).", "r²SCAN+rVV10 relaxation of a slab in our DFT code, 5 runs (72 to 264 atoms): 132 to 2,351 s each on 16 vCPUs (AMD EPYC).", "r²SCAN+rVV10 single point of a slab in our DFT code, 2 runs (264 atoms): 411 to 442 s each on 60 vCPUs (AMD EPYC).", "r²SCAN+rVV10 single point of a slab in our DFT code, 3 runs (72 to 192 atoms): 86 to 604 s each on 16 vCPUs (AMD EPYC)."]}